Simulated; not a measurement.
{"material": "P6₃/m Si₃N₄(0001) on P6₃mc PbI₂(0001) [4H polytype]", "family": "junctions of semiconductors and insulators", "design": {"substrate": "PbI2", "film": "Si3N4", "fit": 1}, "method": "One abrupt interface between two stoichiometric slabs in vacuum, at 0 K, with the film strained to the substrate. Indices are on the axes of each space group's standard setting. Each crystal was relaxed beforehand in r²SCAN+rVV10 in VASP. The learned potential PET-MAD ranked its faces and endings, and with D3 chose the arrangement, and but for magnetic metals and some other magnets set the film's thinning and inner displacements and each slab's far face, which DFT holds as they are. r²SCAN+rVV10 in our DFT code (PAW, 480 eV, dipole correction) relaxed up to 6 Å on each side of the interface, and the same atoms of each slab alone, for up to three pairs of endings. The values are those of the pair with the highest work of separation less the cost of its two cuts, which is the potential's less what the bare slabs gain in DFT. Band edges are those of the unstrained bulk crystals in HSE06, plus any spin–orbit shift, lined up by the atoms' potentials in each slab's middle, and followed to the interface along any field there. The spin–orbit shifts of PbI₂ are HSE06's own, on that build. They're how far the whole zone's edges move, against the mean potential, when the coupling is turned on.", "check_against_measurements": {"summary": "The valence offsets were compared with published measurements on 103 pairs, whatever face was measured, and the conduction offsets on 40, many of them derived from measured gaps. They were 0.91 and 0.93 eV off (root mean square). Half of the valence offsets were within 0.38 eV, but 19 missed by over 1 eV, and the worst by 3.9 eV. Sorted afterwards, those with a face that is said to be made neutral by a partly filled plane, or with a warning of a field, did no better than predicting no change, and those with a gap of over 6 eV were about 1.2 eV off. The work and the dipole are unchecked. About a fifth of the library was added after this comparison: most of its magnets, ordered alloys and semimetals, every crystal of over 24 atoms, and those with Pr, Nd or a noble gas.", "properties": {"valence offset": {"bar": "missed, with a mean error in a change of 0.92 eV, against a bar of 0.35 and 1.76 for predicting no change", "least_change_taken_as_resolved": "0.95 eV"}, "conduction offset": {"bar": "missed, with a mean error in a change of 0.70 eV, against a bar of 0.35 and 1.42 for predicting no change", "least_change_taken_as_resolved": "0.95 eV"}}}, "warnings": ["Nothing tests how far the two crystals would react in time, or whether this interface could be grown. Other faces, endings or oxygen contents can give very different values."], "caution": "Some of these results are doubtful; see the notes after them.", "substrate": {"formula": "PbI2", "space_group": "P6_3mc", "lattice_lengths_A": [4.57, 4.57, 14.122], "face": "(0001)", "cells_in_the_ending": 1, "outer_planes_before_relaxing": "I, Pb at 1.9 Å", "on_the_relaxed_bare_face": "each element's outermost atom lies at a depth of 0.0 Å for I and 1.9 Å for Pb", "hse06_gap_eV": 2.05, "r2scan_rvv10_gap_without_spin_orbit_coupling_eV": 2.59, "spin_orbit_coupling_included": true, "bare_ionisation_energy_eV": 6.44, "bare_electron_affinity_eV": 4.39}, "film": {"formula": "Si3N4", "space_group": "P6_3/m", "lattice_lengths_A": [7.597, 7.597, 2.903], "face": "(0001)", "cells_in_the_ending": 1, "outer_planes_before_relaxing": "Si₃N₄, Si₃N₄ at 1.5 Å, Si₃N₄ at 2.9 Å", "on_the_relaxed_bare_face": "each element's outermost atom lies at a depth of 0.0 Å for N and 0.4 Å for Si", "note": "The lattice lengths are the unstrained crystal's, and the bare levels the strained film's.", "hse06_gap_eV": 5.78, "r2scan_rvv10_gap_without_spin_orbit_coupling_eV": 4.97, "spin_orbit_coupling_included": false, "bare_ionisation_energy_eV": 7.0, "bare_electron_affinity_eV": 1.22}, "fit": "1 cell of Si₃N₄(0001) on 3 of PbI₂(0001), with [2-1-10] along [1-100], in 54.3 Å² and 127 atoms; the film is strained by +4.2% and +4.2% in the plane and −1.3% along its normal", "values": {"valence_offset_eV": 1.1, "conduction_offset_eV": 4.83, "work_of_separation_J_per_m2": 0.52, "shortest_distance_across_A": 2.83, "interface_dipole_eV": 1.66, "alignment": "staggered (type II), with the lower conduction edge in PbI₂ and the higher valence edge in Si₃N₄"}, "standard_errors": {}, "definitions": {"valence_offset_eV": "The film's valence edge less the substrate's.", "conduction_offset_eV": "The film's conduction edge less the substrate's.", "work_of_separation_J_per_m2": "The energy to part the interface into two relaxed slabs, with the film still strained.", "shortest_distance_across_A": "The shortest distance between an atom of the substrate and one of the film.", "interface_dipole_eV": "How far joining raises the film's levels against the substrate's, from where a common vacuum level puts them."}, "search": ["the learned potential PET-MAD, with D3's dispersion, relaxed 32 placings, and has a work of separation of 0.54 J/m² for this one", "PbI₂ ends, before relaxing and in one cell of its face, in I, Pb at 1.9 Å", "Si₃N₄ ends, before relaxing and in one cell of its face, in Si₃N₄, Si₃N₄ at 1.5 Å, Si₃N₄ at 2.9 Å", "this PbI₂ is the 4H polytype, with four planes of anions to a repeat"], "other_endings": [], "bonding": "shortest distance across 2.83 Å (Si–I, the film's atom first); contacts within 1.17 times their covalent radii and 0.7 Å of both atoms' shortest: Si–I 5.5 per nm² at 2.83 Å", "structure": {"cell_A": [[0.0, 7.915, 0.0], [-6.855, -3.957, 0.0], [0.0, 0.0, 57.6]], "symbols": "I Pb I I Pb I I Pb I I Pb I I Pb I I Pb I I Pb I I Pb I I Pb I I Pb I I Pb I I Pb I Si Si Si N N N N Si Si Si N N N N Si Si Si N N N N Si Si Si N N N N Si Si Si N N N N Si Si Si N N N N Si Si Si N N N N Si Si Si N N N N Si Si Si N N N N Si Si Si N N N N Si Si Si N N N N Si Si Si N N N N Si Si Si N N N N", "substrate_atoms": 36, "positions_from_the_learned_potential_A": [[-4.57, 2.63, 6.58], [-2.29, 1.31, 8.46], [-4.57, -0.0, 10.34], [-2.28, 1.32, 13.67], [-4.57, 2.64, 15.55], [-4.57, -0.0, 17.43], [-4.57, 2.64, 20.73], [-2.28, 1.32, 22.61], [-4.57, -0.0, 24.49], [-2.28, 1.35, 27.81], [-4.59, 2.72, 29.62], [-4.56, 0.09, 31.5], [-0.0, 2.63, 6.58], [-4.57, 5.27, 8.46], [-0.0, 7.91, 10.34], [-4.57, -2.64, 13.67], [-0.0, 2.64, 15.55], [0.0, 0.0, 17.43], [-0.0, 2.64, 20.73], [-4.57, -2.64, 22.61], [0.0, 0.0, 24.49], [-4.57, -2.61, 27.76], [-6.8, -1.29, 29.64], [-0.05, -0.01, 31.49], [-2.29, 6.59, 6.58], [-0.0, 5.27, 8.46], [-2.29, 3.95, 10.34], [-0.0, 5.28, 13.67], [-2.28, 6.6, 15.55], [-2.28, 3.96, 17.43], [-2.28, 6.6, 20.73], [-0.0, 5.28, 22.61], [-2.28, 3.96, 24.49], [-0.0, 5.3, 27.79], [-2.32, -1.34, 29.63], [-2.24, 3.96, 31.49], [-5.37, 3.8, 50.59], [-5.48, -1.15, 50.59], [-2.86, 5.37, 50.6], [-4.57, -2.6, 51.02], [-4.53, 2.46, 50.84], [-0.21, 2.76, 50.84], [-2.11, -1.14, 50.84], [-1.24, 2.79, 49.51], [-1.57, -0.27, 49.51], [-4.04, 1.54, 49.51], [-2.28, 1.35, 49.49], [-2.33, 4.24, 49.42], [-6.62, 3.91, 49.42], [-4.76, -0.13, 49.42], [-5.62, 3.83, 47.96], [-5.32, -0.96, 47.96], [-2.77, 5.14, 47.96], [-4.57, -2.6, 48.04], [-4.59, 2.37, 48.0], [-0.25, 2.84, 48.0], [-2.01, -1.16, 48.0], [-1.23, 2.79, 46.56], [-1.56, -0.28, 46.56], [-4.05, 1.55, 46.56], [-2.28, 1.35, 46.56], [-2.28, 4.25, 46.55], [-6.63, 3.86, 46.55], [-4.79, -0.09, 46.55], [-5.63, 3.87, 45.13], [-5.28, -0.97, 45.13], [-2.79, 5.11, 45.13], [-4.57, -2.6, 45.13], [-4.58, 2.42, 45.13], [-0.21, 2.81, 45.13], [-2.06, -1.17, 45.13], [-1.22, 2.79, 43.7], [-1.57, -0.28, 43.7], [-4.06, 1.55, 43.69], [-2.28, 1.35, 43.7], [-2.27, 4.25, 43.7], [-6.64, 3.85, 43.69], [-4.8, -0.08, 43.69], [-5.63, 3.87, 42.26], [-5.28, -0.97, 42.26], [-2.79, 5.11, 42.26], [-4.57, -2.6, 42.26], [-4.58, 2.42, 42.26], [-0.21, 2.81, 42.26], [-2.06, -1.17, 42.26], [-1.22, 2.79, 40.83], [-1.57, -0.28, 40.83], [-4.06, 1.55, 40.83], [-2.28, 1.35, 40.83], [-2.27, 4.25, 40.83], [-6.64, 3.85, 40.83], [-4.8, -0.08, 40.83], [-5.63, 3.87, 39.4], [-5.28, -0.97, 39.4], [-2.79, 5.11, 39.4], [-4.57, -2.6, 39.4], [-4.58, 2.42, 39.4], [-0.21, 2.81, 39.4], [-2.06, -1.17, 39.4], [-1.23, 2.79, 37.96], [-1.56, -0.28, 37.96], [-4.06, 1.55, 37.96], [-2.28, 1.35, 37.96], [-2.28, 4.25, 37.98], [-6.63, 3.86, 37.98], [-4.8, -0.09, 37.98], [-5.62, 3.84, 36.55], [-5.31, -0.96, 36.56], [-2.77, 5.13, 36.56], [-4.57, -2.6, 36.51], [-4.59, 2.39, 36.54], [-0.24, 2.83, 36.54], [-2.03, -1.16, 36.54], [-1.22, 2.77, 35.03], [-1.59, -0.28, 35.03], [-4.05, 1.57, 35.03], [-2.29, 1.35, 35.03], [-2.31, 4.22, 35.12], [-6.65, 3.9, 35.12], [-4.76, -0.1, 35.12], [-5.45, 3.82, 33.88], [-5.43, -1.1, 33.88], [-2.84, 5.29, 33.88], [-4.57, -2.6, 33.58], [-4.56, 2.48, 33.72], [-0.18, 2.76, 33.71], [-2.12, -1.18, 33.71]], "relaxed_positions_A": [[-4.57, 2.63, 6.58], [-2.29, 1.31, 8.46], [-4.57, -0.0, 10.34], [-2.28, 1.32, 13.67], [-4.57, 2.64, 15.55], [-4.57, 0.0, 17.43], [-4.57, 2.64, 20.73], [-2.28, 1.32, 22.61], [-4.57, 0.0, 24.49], [-2.29, 1.35, 27.83], [-4.61, 2.74, 29.65], [-4.54, 0.1, 31.48], [-0.0, 2.63, 6.58], [-4.57, 5.27, 8.46], [-0.0, 7.91, 10.34], [-4.57, -2.64, 13.67], [0.0, 2.64, 15.55], [0.0, 0.0, 17.43], [0.0, 2.64, 20.73], [-4.57, -2.64, 22.61], [0.0, 0.0, 24.49], [-4.57, -2.61, 27.72], [-6.77, -1.29, 29.65], [-0.08, 0.01, 31.48], [-2.29, 6.59, 6.58], [-0.0, 5.27, 8.46], [-2.29, 3.95, 10.34], [0.0, 5.28, 13.67], [-2.28, 6.6, 15.55], [-2.28, 3.96, 17.43], [-2.28, 6.6, 20.73], [0.0, 5.28, 22.61], [-2.28, 3.96, 24.49], [-0.0, 5.31, 27.77], [-2.32, -1.37, 29.65], [-2.23, 3.92, 31.48], [-5.37, 3.8, 50.61], [-5.48, -1.16, 50.61], [-2.86, 5.37, 50.61], [-4.57, -2.6, 51.04], [-4.53, 2.46, 50.86], [-0.21, 2.75, 50.86], [-2.11, -1.15, 50.86], [-1.24, 2.78, 49.53], [-1.57, -0.27, 49.53], [-4.04, 1.54, 49.53], [-2.28, 1.35, 49.51], [-2.33, 4.24, 49.44], [-6.62, 3.91, 49.44], [-4.76, -0.13, 49.44], [-5.62, 3.83, 47.98], [-5.33, -0.96, 47.98], [-2.77, 5.14, 47.98], [-4.57, -2.61, 48.05], [-4.59, 2.37, 48.01], [-0.25, 2.84, 48.02], [-2.01, -1.16, 48.02], [-1.23, 2.79, 46.58], [-1.57, -0.28, 46.58], [-4.05, 1.54, 46.58], [-2.28, 1.35, 46.58], [-2.28, 4.25, 46.57], [-6.63, 3.86, 46.57], [-4.8, -0.09, 46.57], [-5.63, 3.87, 45.14], [-5.29, -0.97, 45.14], [-2.79, 5.11, 45.15], [-4.57, -2.61, 45.14], [-4.58, 2.42, 45.14], [-0.21, 2.81, 45.15], [-2.06, -1.17, 45.15], [-1.23, 2.79, 43.72], [-1.57, -0.29, 43.72], [-4.06, 1.55, 43.71], [-2.28, 1.35, 43.71], [-2.27, 4.24, 43.72], [-6.64, 3.85, 43.71], [-4.8, -0.08, 43.71], [-5.63, 3.87, 42.28], [-5.29, -0.97, 42.28], [-2.79, 5.11, 42.28], [-4.57, -2.61, 42.28], [-4.58, 2.42, 42.28], [-0.21, 2.81, 42.28], [-2.06, -1.17, 42.28], [-1.23, 2.79, 40.85], [-1.57, -0.29, 40.85], [-4.06, 1.55, 40.85], [-2.28, 1.35, 40.85], [-2.27, 4.24, 40.85], [-6.64, 3.85, 40.85], [-4.8, -0.08, 40.85], [-5.63, 3.87, 39.42], [-5.29, -0.97, 39.42], [-2.79, 5.11, 39.42], [-4.57, -2.61, 39.42], [-4.58, 2.42, 39.42], [-0.21, 2.81, 39.42], [-2.06, -1.17, 39.42], [-1.23, 2.79, 37.98], [-1.57, -0.28, 37.98], [-4.06, 1.55, 37.98], [-2.28, 1.35, 37.97], [-2.27, 4.25, 37.99], [-6.64, 3.85, 37.99], [-4.8, -0.09, 37.99], [-5.62, 3.84, 36.57], [-5.31, -0.96, 36.57], [-2.77, 5.13, 36.57], [-4.57, -2.61, 36.52], [-4.59, 2.39, 36.55], [-0.24, 2.83, 36.55], [-2.03, -1.16, 36.55], [-1.22, 2.78, 35.04], [-1.58, -0.29, 35.04], [-4.05, 1.56, 35.04], [-2.28, 1.35, 35.03], [-2.3, 4.23, 35.12], [-6.64, 3.89, 35.12], [-4.77, -0.1, 35.12], [-5.45, 3.82, 33.88], [-5.42, -1.1, 33.88], [-2.84, 5.29, 33.88], [-4.57, -2.61, 33.56], [-4.56, 2.47, 33.71], [-0.18, 2.76, 33.71], [-2.12, -1.18, 33.71]], "largest_force_eV_per_A": 0.046}, "notes_on_the_results": {"warnings": ["The comparison with measurements had no search of the whole zone, and took every spin–orbit shift from r²SCAN, so it doesn't test how the edges of PbI₂ are found here."]}, "run_times": ["structure search with the learned potential PET-MAD and D3 (127 atoms): 838 s on 16 vCPUs (AMD EPYC).", "r²SCAN+rVV10 potentials and edges of a bulk crystal in our DFT code, 2 runs (6 to 14 atoms): 5 to 7 s each on 16 vCPUs (AMD EPYC).", "HSE06 band edges of a bulk crystal in our DFT code, 2 runs (6 to 14 atoms): 12 to 16 s each on 16 vCPUs (AMD EPYC).", "r²SCAN+rVV10 relaxation of a slab in our DFT code, 3 runs (36 to 127 atoms): 45 to 235 s each on 16 vCPUs (Intel Xeon).", "r²SCAN+rVV10 single point of a slab in our DFT code, 3 runs (36 to 127 atoms): 43 to 435 s each on 16 vCPUs (Intel Xeon).", "HSE06 band edges of PbI₂, at listed points and over the zone, in our DFT code (6 atoms): 19 s on 16 vCPUs (Intel Xeon).", "HSE06 band edges of PbI₂ over the zone, without and with spin–orbit coupling, each started from r²SCAN, in our DFT code (6 atoms): 486 s on 16 vCPUs (Intel Xeon).", "HSE06 band edges of Si₃N₄, at listed points and over the zone, in our DFT code (14 atoms): 13 s on 16 vCPUs (Intel Xeon)."]}